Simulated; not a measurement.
{"film": "amorphous In–Ga–Zn oxide (In:Ga:Zn = 1:3:2)", "defect": "one added F", "series": "Added F atoms in amorphous In–Ga–Zn oxide (In:Ga:Zn = 1:3:2), from site to site", "method": "Plane-wave PAW DFT in our DFT code, at the one k-point (¼, ¼, ¼) and at the film's own fixed lattice. r²SCAN found the structures, with the middle of a smooth cutoff at 330 eV in the searches and then at 540 eV. HSE06, DD-PBE0 and HISS are single points at those structures, at 510 eV. DD-PBE0 has 1/ε∞ = 0.294 of exact exchange, by the film's calculated ε∞, and HISS is a double range-separated hybrid. An even number of electrons was relaxed without spin, and then tested for a lower magnetic state in r²SCAN, but not in the hybrids. \"HSE06, relaxed\" is no single point, but has each structure converged again in HSE06. At each charge DFT relaxed starting structures about the site. Where a first round of those gave a form of the wanted sort, with an even number of electrons, a learned potential proposed more. The lowest form of that sort was taken, which needn't be the lowest in the cell. Where hops were searched, it then settled, step by step, into any lower minimum that it reaches with its charge kept, either over less than 0.2 eV or, if that minimum is no hop away, by a way no higher than its lowest hop. The film wasn't annealed about it. Only the ion F⁻ was searched, between the film's atoms or in the place of an O that it pushes out. The first starts lay within about 3.5 Å of the chosen O, and were followed wherever they relaxed to. A hop moves the defect by over 1.5 Å, or changes which anions are bonded to each other. It keeps its charge all the way, and in r²SCAN has a barrier back of at least 0.15 eV. Ways on which the charge leaves for a band weren't aimed at, and don't count. A move of under 2.5 Å counts only if the ion both loses a metal and gains one. Changing places with an O was hardly searched. A hop may only cross the void that it's in, and leaving that can take several times as much, so the lowest doesn't show how mobile it is. A hop's barrier is r²SCAN's highest saddle over the start, with no zero-point energy or correction for images. Where it has several, those within 0.1 eV of that one were tested too, and some lower ones, as where its prefactor is large. Its rate adds the waiting time over any of them that lengthens the wait by a quarter or more in some method. An untested one may still be the slowest. A rate is along that one way, and counts no time in any minimum but the start. A hop's end may fall further. A single hop may be undone, so these aren't the activation energies of diffusion. Climbing-image nudged elastic bands (NEBs) ran towards the likeliest neighbouring minima. A saddle was sought at each hump, and any that converged was relaxed down both sides, until saddles, or NEBs with no hump, joined the two ends, or a few rounds had run. The lowest hops found are given, with each sort of end in turn. Rates are from harmonic transition-state theory with quantum modes and no thermal expansion, times Skodje and Truhlar's tunnelling factor for a parabolic barrier. A prefactor is one saddle's rate divided by exp(−barrier/kT), so it includes the zero-point energy, which the barrier leaves out. Every method's rate has r²SCAN's prefactor, in which any other mode within 15 cm⁻¹ of zero counts as 15. The modes are the whole cell's, at the lower cutoff. Structures and charges are r²SCAN's. A way that was still unjoined after a few rounds of NEBs was dropped, unless those put it under every joined hop, in which case more were run. In, Ga and Zn count as bonded to O, F or N within 2.65, 2.35 and 2.5 Å, and to Cl within 0.35 more. Two anions are bonded within 2.1 Å, or 2.3 with Cl. A metal's count of O leaves out an added O₂. Its bond to O is broken or made if it passes that length by 0.15 Å on both sides.", "film's_making": "The film is modelled by 8 cubic, periodic and stoichiometric cells of 168 atoms, with no surface and no hydrogen of their own. A learned potential cooled each from a melt, at 10 K/ps from 1,900 to 700 K, at no pressure. r²SCAN relaxed the cells to zero pressure, though a cube keeps a shear stress of about 1 GPa, and aged them: it put a vacancy (neutral, and +2) or a proton at each O, or a hydride beside each metal atom, relaxed, undid that and relaxed again, and kept any form that was over 0.04 eV lower with no O–O or metal–metal bond. A wider search can still find lower ones. A sputtered or ALD film isn't made so, and its structure may differ.", "known_errors": "At 14 sites of seven such defects in two compositions, r²SCAN's search was repeated with about twice the starts and paths. Two, of F and Cl in an O's place, found lower starts and hadn't ended. Of the others' 14 lowest barriers, eight stayed within 0.05 eV, and six fell, by 3 to 23%, so a lower hop is often missed. Converged again in cells four times as large, in r²SCAN at the lower cutoff, 13 barriers moved by 0.06 eV (root mean square; 4% of their mean), and one of them by about 20%. Another, which moves 26 atoms, didn't converge there. At the same structures, 94 r²SCAN barriers, none of them O₂'s, differed in VASP by 0.05 eV (root mean square; 4% of their mean), and the oxide ion's by 9%. Against the RPA at the same structures, 131 barriers of F, Cl, N₂ and the oxide ion differed by 8% in r²SCAN, 4% in HSE06, 5% in DD-PBE0 and 14% in HISS (root mean squares, over their mean of 1.3 eV). These defects' prefactors weren't tested, and nor was the harmonic approximation.", "lab_check": "We know of no measured barrier or rate that is surely this defect's, so these values are unchecked.", "cell": {"atoms": "In12 Ga36 Zn24 O96", "side_Å": 12.89, "film's_density_g/cm³": 5.48}, "site": "cell 5, site 78, an O that was chosen at random, apart from its cell's others", "charges": [{"charge": "−1", "start": {"it_is": "a fluoride ion", "its_anions": [{"atom": "F", "its_metals_(and_how_many_O_each_has)": "Zn at 1.95 Å (4 O), Ga at 1.98 Å (5 O)", "Bader_charge_e": -0.81}]}, "search": "21 relaxations at neighbouring places, 29 NEBs and 20 saddles, some of which may be the same", "hops": [{"hop": "F moves to another place", "its_move_Å": 4.25, "its_metals": {"kept": "none", "lost": "GaZn", "gained": "GaZn"}, "saddles_on_the_way": 3, "film's_change": {"furthest_move": "F by 4.25 Å", "move_over_0.5_Å": "1 F, 4 O, 1 Zn and 1 Ga", "bonds_broken": "1 In–O and 2 Zn–O", "bonds_made": "2 Ga–O and 1 Zn–O"}, "saddle": {"its_unstable_mode_moves_most": "F", "its_anions": [{"atom": "F", "its_metals_(and_how_many_O_each_has)": "Ga at 1.94 Å (4 O), Zn at 1.98 Å (4 O)", "Bader_charge_e": -0.81}], "atoms_within_3.5_Å_of_the_moving_F_xyz": "F 0.00 0.00 0.00; Ga 1.58 1.03 -0.45; Zn 0.00 -1.71 1.00; O 0.34 2.39 -0.10; O -1.98 -1.08 1.12; O 2.06 -0.43 -1.50; Zn 0.67 -1.70 -2.07; Zn -2.34 0.82 1.37; O 1.94 -1.78 1.09; O -0.46 -2.72 -0.73; O 2.55 1.21 1.17; Zn -2.29 -1.96 -0.63; Ga 0.23 2.85 1.66; Zn -1.11 2.98 -1.18", "imaginary_wavenumber_cm⁻¹": 84}, "end": {"it_is": "a fluoride ion", "its_anions": [{"atom": "F", "its_metals_(and_how_many_O_each_has)": "Ga at 1.96 Å (4 O), Zn at 2.13 Å (4 O)", "Bader_charge_e": -0.8}]}, "end_over_the_start_eV": {"r²SCAN": 0.55, "HSE06": 0.59, "DD-PBE0": 0.66, "HISS": 0.8, "HSE06, relaxed": 0.61}, "barrier_eV": {"r²SCAN": 1.46, "HSE06": 1.45, "DD-PBE0": 1.48, "HISS": 1.58, "HSE06, relaxed": 1.46}, "barrier's_range_across_methods": {"eV": 0.13, "percent_of_their_mean": 9}, "zero-point_change_eV": -0.01, "rates": {"100 °C": {"prefactor_THz": 2.3, "log10_of_the_rate_per_second": {"r²SCAN": -7.3, "HSE06": -7.2, "DD-PBE0": -7.6, "HISS": -9.0, "HSE06, relaxed": -7.3}, "range_in_decades": 1.8}, "250 °C": {"prefactor_THz": 2.3, "log10_of_the_rate_per_second": {"r²SCAN": -1.7, "HSE06": -1.6, "DD-PBE0": -1.9, "HISS": -2.9, "HSE06, relaxed": -1.7}, "range_in_decades": 1.3}, "400 °C": {"prefactor_THz": 2.3, "log10_of_the_rate_per_second": {"r²SCAN": 1.4, "HSE06": 1.5, "DD-PBE0": 1.3, "HISS": 0.5, "HSE06, relaxed": 1.4}, "range_in_decades": 1.0}}}, {"hop": "F moves to another place", "its_move_Å": 3.64, "its_metals": {"kept": "none", "lost": "GaZn", "gained": "Zn3"}, "saddles_on_the_way": 3, "film's_change": {"furthest_move": "F by 3.64 Å", "move_over_0.5_Å": "1 F, 8 O, 2 Zn and 1 Ga", "bonds_broken": "1 In–O, 1 Ga–O and 2 Zn–O", "bonds_made": "1 In–O, 1 Ga–O and 2 Zn–O"}, "saddle": {"its_unstable_mode_moves_most": "F", "its_anions": [{"atom": "F", "its_metals_(and_how_many_O_each_has)": "Zn at 2.06 Å (4 O), Ga at 2.08 Å (4 O), Zn at 2.29 Å (4 O)", "Bader_charge_e": -0.8}], "atoms_within_3.5_Å_of_the_moving_F_xyz": "F 0.00 0.00 0.00; Zn 0.76 -1.36 -1.35; Ga 1.57 1.35 0.20; Zn 0.06 -1.51 1.71; O -0.01 2.21 0.90; O 2.26 0.02 -0.89; O -0.38 -2.53 -0.02; O -1.71 -0.62 1.84; Zn -2.14 -1.69 0.21; Zn -1.93 1.28 1.59; O -1.84 2.22 -1.52; O -0.11 -1.08 -3.12; O 2.52 1.39 1.83; O -2.79 -1.32 -1.64", "imaginary_wavenumber_cm⁻¹": 87}, "end": {"it_is": "a fluoride ion", "its_anions": [{"atom": "F", "its_metals_(and_how_many_O_each_has)": "Zn at 2.08 Å (4 O), Zn at 2.09 Å (3 O), Zn at 2.46 Å (4 O)", "Bader_charge_e": -0.81}]}, "end_over_the_start_eV": {"r²SCAN": 0.51, "HSE06": 0.56, "DD-PBE0": 0.59, "HISS": 0.66, "HSE06, relaxed": 0.56}, "barrier_eV": {"r²SCAN": 1.52, "HSE06": 1.59, "DD-PBE0": 1.64, "HISS": 1.77, "HSE06, relaxed": 1.58}, "barrier's_range_across_methods": {"eV": 0.25, "percent_of_their_mean": 15}, "zero-point_change_eV": -0.05, "rates": {"100 °C": {"prefactor_THz": 250.0, "log10_of_the_rate_per_second": {"r²SCAN": -6.1, "HSE06": -7.1, "DD-PBE0": -7.7, "HISS": -9.5, "HSE06, relaxed": -6.9}, "range_in_decades": 3.4}, "250 °C": {"prefactor_THz": 220.0, "log10_of_the_rate_per_second": {"r²SCAN": -0.3, "HSE06": -1.0, "DD-PBE0": -1.4, "HISS": -2.7, "HSE06, relaxed": -0.9}, "range_in_decades": 2.4}, "400 °C": {"prefactor_THz": 210.0, "log10_of_the_rate_per_second": {"r²SCAN": 2.9, "HSE06": 2.4, "DD-PBE0": 2.1, "HISS": 1.1, "HSE06, relaxed": 2.5}, "range_in_decades": 1.9}}}], "barriers_of_the_other_hops_that_were_found,_in_r²SCAN_at_the_lower_cutoff_eV": [2.1, 2.16, 2.33]}], "note_on_the_runs": "A run of rough relaxations has up to four, with the time of all and the steps of the longest.", "run_times": ["rough r²SCAN relaxations of a search, in our DFT code, 6 runs (169 atoms): 103 to 791 s each on 4 vCPUs (AMD EPYC, Intel Xeon).", "rough r²SCAN bands, with their saddles and descents, in our DFT code, 29 runs (169 atoms): 495 to 6,660 s each on 4 vCPUs (AMD EPYC, AMD EPYC 9755, Intel Xeon).", "r²SCAN saddle search and single point, in our DFT code, 2 runs (169 atoms): 812 to 837 s each on 8 vCPUs (Intel Xeon).", "single points in HSE06, DD-PBE0, HISS, with the search for lower states, in our DFT code, 4 runs (169 atoms): 39 to 88 s each on one H100.", "HSE06 saddle search and single point, in our DFT code, 2 runs (169 atoms): 31 to 46 s each on one H100.", "r²SCAN relaxation and single point, in our DFT code, 2 runs (169 atoms): 262 to 263 s each on 8 vCPUs (Intel Xeon).", "HSE06 relaxation and single point, in our DFT code, 2 runs (169 atoms): 24 to 26 s each on one H100.", "the whole cell's rough r²SCAN force constants, by finite differences, in our DFT code, 3 runs (169 atoms): 212 to 234 s each on one H100."]}